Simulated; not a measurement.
{"material": "R-3m NiCl₂(0001) on P-3c1 Mg₄Ta₂O₉(0001)", "family": "junctions of semiconductors and insulators", "design": {"substrate": "Mg4Ta2O9", "film": "NiCl2", "fit": 1}, "method": "One abrupt interface between two stoichiometric slabs in vacuum, at 0 K, with the film strained to the substrate. Indices are on the axes of each space group's standard setting. Each crystal was relaxed beforehand in r²SCAN+rVV10 in VASP. The learned potential PET-MAD ranked its faces and endings, and with D3 chose the arrangement, and but for magnetic metals and some other magnets set the film's thinning and inner displacements and each slab's far face, which DFT holds as they are. r²SCAN+rVV10 in our DFT code (PAW, 480 eV, dipole correction) relaxed up to 6 Å on each side of the interface, and the same atoms of each slab alone, for up to three pairs of endings. The values are those of the pair with the highest work of separation less the cost of its two cuts, which is the potential's less what the bare slabs gain in DFT. Band edges are those of the unstrained bulk crystals in HSE06, plus any spin–orbit shift from r²SCAN in VASP, lined up by the atoms' potentials in each slab's middle, and followed to the interface along any field there.", "check_against_measurements": {"summary": "The valence offsets were compared with published measurements on 103 pairs, whatever face was measured, and the conduction offsets on 40, many of them derived from measured gaps. They were 0.91 and 0.93 eV off (root mean square). Half of the valence offsets were within 0.38 eV, but 19 missed by over 1 eV, and the worst by 3.9 eV. Sorted afterwards, those with a face that is said to be made neutral by a partly filled plane, or with a warning of a field, did no better than predicting no change, and those with a gap of over 6 eV were about 1.2 eV off. The work and the dipole are unchecked. About a fifth of the library was added after this comparison: most of its magnets, ordered alloys and semimetals, every crystal of over 24 atoms, and those with Pr, Nd or a noble gas.", "properties": {"valence offset": {"bar": "missed, with a mean error in a change of 0.92 eV, against a bar of 0.35 and 1.76 for predicting no change", "least_change_taken_as_resolved": "0.95 eV"}, "conduction offset": {"bar": "missed, with a mean error in a change of 0.70 eV, against a bar of 0.35 and 1.42 for predicting no change", "least_change_taken_as_resolved": "0.95 eV"}}}, "known_limit": "Our DFT code often warns that a k-mesh, which is shifted off Γ, lacks the crystal's symmetry. For 107 bulk crystals with that warning, the HSE06 gaps were within 0.1 eV of VASP's. Its effect on the slabs is untested.", "warnings": ["HSE06 can miss a magnet's gap by over 1 eV. It makes those of iron(III)'s and chromium(III)'s oxides too wide, and those of manganese(II)'s compounds too narrow.", "Only those faces of Mg₄Ta₂O₉ that have small cells were tried, so it may have one of lower energy.", "Nothing tests how far the two crystals would react in time, or whether this interface could be grown. Other faces, endings or oxygen contents can give very different values."], "substrate": {"formula": "Mg4Ta2O9", "space_group": "P-3c1", "lattice_lengths_A": [5.135, 5.135, 13.96], "face": "(0001)", "cells_in_the_ending": 1, "outer_planes_before_relaxing": "Mg, O₃ at 1.0 Å, Ta at 1.8 Å, Mg at 2.4 Å", "on_the_relaxed_bare_face": "each element's outermost atom lies at a depth of 0.0 Å for Mg, 0.3 Å for O and 1.2 Å for Ta", "hse06_gap_eV": 5.89, "r2scan_rvv10_gap_without_spin_orbit_coupling_eV": 4.82, "spin_orbit_coupling_included": true, "bare_ionisation_energy_eV": 6.44, "bare_electron_affinity_eV": 0.55}, "film": {"formula": "NiCl2", "space_group": "R-3m", "lattice_lengths_A": [3.446, 3.446, 17.095], "face": "(0001)", "cells_in_the_ending": 1, "outer_planes_before_relaxing": "Cl, Ni at 1.3 Å, Cl at 2.6 Å", "on_the_relaxed_bare_face": "each element's outermost atom lies at a depth of 0.0 Å for Cl and 1.4 Å for Ni", "note": "The lattice lengths are the unstrained crystal's, and the bare levels the strained film's.", "hse06_gap_eV": 4.23, "r2scan_rvv10_gap_without_spin_orbit_coupling_eV": 2.34, "spin_orbit_coupling_included": false, "bare_ionisation_energy_eV": 8.08, "bare_electron_affinity_eV": 3.85}, "fit": "7 cells of NiCl₂(0001) on 3 of Mg₄Ta₂O₉(0001), with [1-540] along [1-100], in 68.5 Å² and 219 atoms; the film is strained by −2.4% and −2.4% in the plane and +2.7% along its normal", "values": {"valence_offset_eV": -1.88, "conduction_offset_eV": -3.53, "work_of_separation_J_per_m2": 0.34, "shortest_distance_across_A": 2.75, "interface_dipole_eV": -0.24, "alignment": "staggered (type II), with the lower conduction edge in NiCl₂ and the higher valence edge in Mg₄Ta₂O₉"}, "standard_errors": {}, "definitions": {"valence_offset_eV": "The film's valence edge less the substrate's.", "conduction_offset_eV": "The film's conduction edge less the substrate's.", "work_of_separation_J_per_m2": "The energy to part the interface into two relaxed slabs, with the film still strained.", "shortest_distance_across_A": "The shortest distance between an atom of the substrate and one of the film.", "interface_dipole_eV": "How far joining raises the film's levels against the substrate's, from where a common vacuum level puts them."}, "search": ["the learned potential PET-MAD, with D3's dispersion, relaxed 32 placings, and has a work of separation of 0.49 J/m² for this one", "Mg₄Ta₂O₉ ends, before relaxing and in one cell of its face, in Mg, O₃ at 1.0 Å, Ta at 1.8 Å, Mg at 2.4 Å", "NiCl₂ ends, before relaxing and in one cell of its face, in Cl, Ni at 1.3 Å, Cl at 2.6 Å", "the potential has no spin, and was given Mg in place of Ni", "in the search, magnetic NiCl₂ kept its bulk's structure throughout"], "other_endings": [], "bonding": "shortest distance across 2.75 Å (Cl–Mg, the film's atom first); contacts within 1.17 times their covalent radii and 0.7 Å of both atoms' shortest: Cl–Mg 1.5 per nm² at 2.75 Å", "magnetism": ["bulk NiCl₂ is antiferromagnetic, with 1.6 µB on Ni, which came lowest from 4 collinear starts in VASP's r²SCAN before it was relaxed, by 2 meV for each magnetic atom; longer and non-collinear orders weren't tried, and the real crystal's may differ", "in our DFT code's spheres, which differ from VASP's, its magnetic atoms nearest the interface have 1.6 µB on Ni, against 1.6 µB on Ni at the bare face; inside the slab they have 1.6 µB on Ni", "NiCl₂'s cells are counted as magnetic ones, and its slab's moments needn't cancel", "with spins started as in the bulk, the joined cell has 0.0 µB, and its parts 0.0"], "moments_of_the_structures_atoms_bohr_magnetons": [0.0, -0.0, -0.0, -0.0, -0.0, -0.0, -0.0, 0.0, -0.0, 0.0, -0.0, -0.0, -0.0, -0.0, 0.0, -0.0, 0.0, -0.0, -0.0, 0.0, -0.0, 0.0, 0.0, 0.0, -0.0, -0.0, 0.0, 0.0, 0.0, 0.0, -0.0, 0.0, 0.0, 0.0, -0.0, 0.0, 0.0, 0.0, 0.0, 0.0, 0.0, 0.0, 0.0, 0.0, 0.0, 0.0, 0.0, -0.0, 0.0, -0.0, 0.0, 0.0, 0.0, 0.0, 0.0, -0.0, -0.0, 0.0, -0.0, 0.0, 0.0, 0.0, 0.0, -0.0, 0.0, -0.0, 0.0, 0.0, 0.0, -0.0, 0.0, 0.0, 0.0, 0.0, 0.0, 0.0, 0.0, 0.0, 0.0, -0.0, 0.0, 0.0, 0.0, 0.0, 0.0, 0.0, 0.01, 0.0, 0.0, -0.0, -0.0, 0.0, -0.0, 0.0, 0.0, -0.0, -0.0, -0.0, 0.0, 0.0, 0.0, -0.0, -0.0, 0.0, -0.0, 0.0, -0.0, -0.0, 0.0, -0.0, -0.0, 0.0, 0.0, 0.0, -0.0, 0.0, 0.0, 0.0, 0.0, 0.0, 0.0, 0.0, 0.0, 0.0, -0.0, 0.0, 0.0, 0.0, 0.0, 0.0, 0.0, 0.0, 0.01, 0.0, 0.0, -0.17, -1.58, -0.17, 0.17, 1.58, 0.17, -0.17, -1.58, -0.17, 0.17, 1.57, 0.16, -0.17, -1.58, -0.17, 0.17, 1.58, 0.17, -0.17, -1.58, -0.17, 0.17, 1.57, 0.18, -0.17, -1.58, -0.17, 0.17, 1.58, 0.17, -0.17, -1.58, -0.17, 0.17, 1.58, 0.17, -0.17, -1.58, -0.17, 0.17, 1.58, 0.17, -0.17, -1.58, -0.17, 0.17, 1.57, 0.16, -0.17, -1.58, -0.17, 0.17, 1.58, 0.17, -0.17, -1.58, -0.17, 0.17, 1.57, 0.18, -0.17, -1.58, -0.17, 0.17, 1.58, 0.17, -0.17, -1.58, -0.17, 0.17, 1.57, 0.17, -0.17, -1.58, -0.17, 0.17, 1.58, 0.17, -0.17, -1.58, -0.17, 0.17, 1.57, 0.18], "structure": {"cell_A": [[0.0, 8.895, 0.0], [-7.703, -4.447, 0.0], [0.0, 0.0, 56.0]], "symbols": "Mg O O O Ta Mg O O O Mg Ta O O O Mg Mg O O O Ta Mg O O O Mg Ta O O O Mg Mg O O O Ta Mg O O O Mg Ta O O O Mg Mg O O O Ta Mg O O O Mg Ta O O O Mg Mg O O O Ta Mg O O O Mg Ta O O O Mg Mg O O O Ta Mg O O O Mg Ta O O O Mg Mg O O O Ta Mg O O O Mg Ta O O O Mg Mg O O O Ta Mg O O O Mg Ta O O O Mg Mg O O O Ta Mg O O O Mg Ta O O O Mg Cl Ni Cl Cl Ni Cl Cl Ni Cl Cl Ni Cl Cl Ni Cl Cl Ni Cl Cl Ni Cl Cl Ni Cl Cl Ni Cl Cl Ni Cl Cl Ni Cl Cl Ni Cl Cl Ni Cl Cl Ni Cl Cl Ni Cl Cl Ni Cl Cl Ni Cl Cl Ni Cl Cl Ni Cl Cl Ni Cl Cl Ni Cl Cl Ni Cl Cl Ni Cl Cl Ni Cl Cl Ni Cl Cl Ni Cl Cl Ni Cl Cl Ni Cl", "substrate_atoms": 135, "positions_from_the_learned_potential_A": [[-5.14, 2.96, 6.84], [-0.95, 1.39, 7.22], [-3.46, 0.12, 7.23], [-3.3, 2.93, 7.23], [-5.14, -0.0, 8.06], [-2.57, 1.48, 8.59], [-6.95, 3.15, 9.54], [-4.39, 1.3, 9.54], [-1.5, -0.0, 9.54], [-5.14, 2.96, 10.41], [-5.13, -0.0, 11.04], [-3.54, 3.02, 11.86], [-5.99, 4.32, 11.86], [-5.88, 1.55, 11.86], [-2.57, 1.48, 12.81], [-5.14, 2.96, 13.26], [-4.17, 1.42, 14.21], [-1.72, 0.13, 14.21], [-1.82, 2.9, 14.21], [-5.14, 0.0, 15.02], [-2.57, 1.48, 15.69], [-5.88, 1.29, 16.53], [-3.31, 3.16, 16.53], [-3.65, -0.0, 16.53], [-5.14, 2.96, 17.36], [-5.14, 0.0, 18.03], [-6.73, 3.02, 18.84], [-4.28, 4.32, 18.84], [-4.39, 1.55, 18.84], [-2.57, 1.48, 19.79], [-5.14, 2.96, 20.24], [-0.97, 1.42, 21.19], [-3.42, 0.13, 21.19], [-3.32, 2.9, 21.19], [-5.14, -0.0, 22.02], [-2.57, 1.48, 22.66], [-6.94, 3.16, 23.5], [-4.4, 1.31, 23.5], [-1.49, -0.01, 23.5], [-5.14, 2.97, 24.5], [-5.13, 0.02, 25.0], [-3.5, 3.04, 25.83], [-6.01, 4.36, 25.82], [-5.91, 1.51, 25.81], [-2.55, 1.49, 26.37], [-0.0, 2.96, 6.84], [-3.52, 5.83, 7.22], [-6.03, 4.57, 7.23], [-5.87, -1.52, 7.23], [-0.0, 8.89, 8.06], [-5.14, 5.93, 8.59], [-1.82, 3.15, 9.54], [-6.96, -3.15, 9.54], [-4.07, 4.44, 9.54], [-0.0, 2.96, 10.41], [-7.7, 4.45, 11.04], [-6.1, -1.42, 11.86], [-0.85, 4.32, 11.86], [-0.75, 1.55, 11.86], [-5.14, -2.96, 12.81], [0.0, 2.96, 13.26], [-6.73, -3.02, 14.21], [-4.28, 4.57, 14.21], [-4.39, -1.55, 14.21], [0.0, 0.0, 15.02], [-5.14, -2.96, 15.69], [-0.74, 1.29, 16.53], [-5.88, -1.29, 16.53], [-6.22, 4.45, 16.53], [0.0, 2.96, 17.36], [0.0, 0.0, 18.03], [-1.6, 3.02, 18.84], [-6.85, -0.13, 18.84], [-6.95, -2.9, 18.84], [-5.14, -2.96, 19.79], [0.0, 2.96, 20.24], [-3.54, 5.87, 21.19], [-5.99, 4.57, 21.19], [-5.88, -1.55, 21.19], [-7.7, -4.45, 22.02], [-5.13, -2.96, 22.67], [-1.82, 3.16, 23.5], [-6.96, -3.14, 23.5], [-4.07, 4.44, 23.5], [-0.0, 2.97, 24.47], [-7.69, 4.45, 25.0], [-6.07, -1.4, 25.79], [-0.9, 4.32, 25.8], [-0.74, 1.51, 25.81], [-5.13, -2.94, 26.36], [-2.57, 7.41, 6.84], [-6.08, 1.39, 7.22], [-0.89, 4.57, 7.23], [-0.73, 7.37, 7.23], [-2.57, 4.44, 8.06], [-0.0, 5.93, 8.59], [-4.39, -1.3, 9.54], [-1.82, 5.75, 9.54], [-6.64, -0.0, 9.54], [-2.57, 7.41, 10.41], [-2.57, 4.45, 11.04], [-0.97, 7.47, 11.86], [-3.42, -0.13, 11.86], [-3.32, 6.0, 11.86], [0.0, 5.93, 12.81], [-2.57, 7.41, 13.26], [-1.6, 5.87, 14.21], [-6.85, 0.13, 14.21], [-6.95, 2.9, 14.21], [-2.57, 4.45, 15.02], [0.0, 5.93, 15.69], [-3.31, 5.73, 16.53], [-0.74, 7.61, 16.53], [-1.08, 4.45, 16.53], [-2.57, 7.41, 17.36], [-2.57, 4.45, 18.03], [-4.17, -1.42, 18.84], [-1.72, -0.13, 18.84], [-1.82, 6.0, 18.84], [0.0, 5.93, 19.79], [-2.57, 7.41, 20.24], [-6.1, 1.42, 21.19], [-0.85, 4.57, 21.19], [-0.75, 7.34, 21.19], [-2.57, 4.45, 22.02], [-0.0, 5.93, 22.66], [-4.37, -1.28, 23.5], [-1.83, 5.75, 23.5], [-6.63, -0.01, 23.49], [-2.57, -1.47, 24.5], [-2.58, 4.44, 25.0], [-0.93, 7.5, 25.83], [-3.46, -0.08, 25.83], [-3.31, 5.96, 25.83], [-0.03, 5.91, 26.34], [-1.96, 4.02, 49.16], [-2.33, 5.93, 47.81], [-0.5, 5.29, 46.45], [-2.33, 5.93, 43.31], [-0.5, 5.29, 41.96], [-1.96, 4.02, 40.6], [-0.5, 5.29, 37.46], [-1.96, 4.02, 36.1], [-0.13, 3.38, 34.75], [-1.96, 4.02, 31.61], [-2.33, 5.93, 30.25], [-0.5, 5.29, 28.9], [-6.37, 0.21, 49.16], [-6.73, 2.11, 47.81], [-4.9, 1.48, 46.45], [-6.73, 2.11, 43.31], [-4.9, 1.48, 41.96], [-6.37, 0.21, 40.6], [-4.9, 1.48, 37.46], [-6.37, 0.21, 36.1], [-4.53, -0.43, 34.75], [-6.37, 0.21, 31.61], [-6.73, 2.11, 30.25], [-4.9, 1.48, 28.9], [-7.47, -2.97, 49.16], [-0.13, 3.38, 47.81], [-6.0, -1.7, 46.45], [-0.13, 3.38, 43.31], [-6.0, -1.7, 41.96], [-7.47, -2.97, 40.6], [-6.0, -1.7, 37.46], [-7.47, -2.97, 36.1], [-5.63, 5.29, 34.75], [-7.47, -2.97, 31.61], [-0.13, 3.38, 30.25], [-6.0, -1.7, 28.9], [-3.07, 0.84, 49.16], [-3.43, 2.75, 47.81], [-1.6, 2.11, 46.45], [-3.43, 2.75, 43.31], [-1.6, 2.11, 41.96], [-3.07, 0.84, 40.6], [-1.6, 2.11, 37.46], [-3.07, 0.84, 36.1], [-1.23, 0.21, 34.75], [-3.07, 0.84, 31.61], [-3.43, 2.75, 30.25], [-1.6, 2.11, 28.9], [-4.17, -2.33, 49.16], [-4.53, -0.43, 47.81], [-2.7, -1.06, 46.45], [-4.53, -0.43, 43.31], [-2.7, -1.06, 41.96], [-4.17, -2.33, 40.6], [-2.7, -1.06, 37.46], [-4.17, -2.33, 36.1], [-2.33, 5.93, 34.75], [-4.17, -2.33, 31.61], [-4.53, -0.43, 30.25], [-2.7, -1.06, 28.9], [-5.27, 3.38, 49.16], [-5.63, 5.29, 47.81], [-3.8, 4.66, 46.45], [-5.63, 5.29, 43.31], [-3.8, 4.66, 41.96], [-5.27, 3.38, 40.6], [-3.8, 4.66, 37.46], [-5.27, 3.38, 36.1], [-3.43, 2.75, 34.75], [-5.27, 3.38, 31.61], [-5.63, 5.29, 30.25], [-3.8, 4.66, 28.9], [-0.86, 7.2, 49.16], [-1.23, 0.21, 47.81], [-7.1, 4.02, 46.45], [-1.23, 0.21, 43.31], [-7.1, 4.02, 41.96], [-0.86, 7.2, 40.6], [-7.1, 4.02, 37.46], [-0.86, 7.2, 36.1], [-6.73, 2.11, 34.75], [-0.86, 7.2, 31.61], [-1.23, 0.21, 30.25], [-7.1, 4.02, 28.9]], "relaxed_positions_A": [[-5.14, 2.96, 6.84], [-0.95, 1.39, 7.22], [-3.46, 0.12, 7.23], [-3.3, 2.93, 7.23], [-5.14, -0.0, 8.06], [-2.57, 1.48, 8.59], [-6.95, 3.15, 9.54], [-4.39, 1.3, 9.54], [-1.5, -0.0, 9.54], [-5.14, 2.96, 10.41], [-5.13, -0.0, 11.04], [-3.54, 3.02, 11.86], [-5.99, 4.32, 11.86], [-5.88, 1.55, 11.86], [-2.57, 1.48, 12.81], [-5.14, 2.96, 13.26], [-4.17, 1.42, 14.21], [-1.72, 0.13, 14.21], [-1.82, 2.9, 14.21], [-5.14, 0.0, 15.02], [-2.57, 1.48, 15.69], [-5.88, 1.29, 16.53], [-3.31, 3.16, 16.53], [-3.65, 0.0, 16.53], [-5.14, 2.96, 17.36], [-5.14, 0.0, 18.03], [-6.73, 3.02, 18.84], [-4.28, 4.32, 18.84], [-4.39, 1.55, 18.84], [-2.57, 1.48, 19.79], [-5.14, 2.96, 20.24], [-0.97, 1.42, 21.19], [-3.42, 0.13, 21.19], [-3.32, 2.9, 21.19], [-5.14, -0.0, 22.01], [-2.57, 1.48, 22.65], [-6.95, 3.15, 23.52], [-4.39, 1.31, 23.52], [-1.5, -0.0, 23.52], [-5.14, 2.97, 24.49], [-5.13, 0.02, 24.99], [-3.51, 3.06, 25.85], [-6.02, 4.34, 25.84], [-5.89, 1.51, 25.83], [-2.55, 1.49, 26.25], [-0.0, 2.96, 6.84], [-3.52, 5.83, 7.22], [-6.03, 4.57, 7.23], [-5.87, -1.52, 7.23], [-0.0, 8.89, 8.06], [-5.14, 5.93, 8.59], [-1.82, 3.15, 9.54], [-6.96, -3.15, 9.54], [-4.07, 4.44, 9.54], [-0.0, 2.96, 10.41], [-7.7, 4.45, 11.04], [-6.1, -1.42, 11.86], [-0.85, 4.32, 11.86], [-0.75, 1.55, 11.86], [-5.14, -2.96, 12.81], [0.0, 2.96, 13.26], [-6.73, -3.02, 14.21], [-4.28, 4.57, 14.21], [-4.39, -1.55, 14.21], [0.0, 0.0, 15.02], [-5.14, -2.96, 15.69], [-0.74, 1.29, 16.53], [-5.88, -1.29, 16.53], [-6.22, 4.45, 16.53], [0.0, 2.96, 17.36], [0.0, 0.0, 18.03], [-1.6, 3.02, 18.84], [-6.85, -0.13, 18.84], [-6.95, -2.9, 18.84], [-5.14, -2.96, 19.79], [0.0, 2.96, 20.24], [-3.54, 5.87, 21.19], [-5.99, 4.57, 21.19], [-5.88, -1.55, 21.19], [-7.7, -4.45, 22.01], [-5.13, -2.96, 22.65], [-1.82, 3.15, 23.51], [-6.95, -3.15, 23.51], [-4.07, 4.45, 23.52], [0.0, 2.97, 24.47], [-7.7, 4.44, 25.0], [-6.08, -1.39, 25.81], [-0.9, 4.31, 25.82], [-0.72, 1.51, 25.83], [-5.13, -2.95, 26.23], [-2.57, 7.41, 6.84], [-6.08, 1.39, 7.22], [-0.89, 4.57, 7.23], [-0.73, 7.37, 7.23], [-2.57, 4.44, 8.06], [-0.0, 5.93, 8.59], [-4.39, -1.3, 9.54], [-1.82, 5.75, 9.54], [-6.64, -0.0, 9.54], [-2.57, 7.41, 10.41], [-2.57, 4.45, 11.04], [-0.97, 7.47, 11.86], [-3.42, -0.13, 11.86], [-3.32, 6.0, 11.86], [0.0, 5.93, 12.81], [-2.57, 7.41, 13.26], [-1.6, 5.87, 14.21], [-6.85, 0.13, 14.21], [-6.95, 2.9, 14.21], [-2.57, 4.45, 15.02], [0.0, 5.93, 15.69], [-3.31, 5.73, 16.53], [-0.74, 7.61, 16.53], [-1.08, 4.45, 16.53], [-2.57, 7.41, 17.36], [-2.57, 4.45, 18.03], [-4.17, -1.42, 18.84], [-1.72, -0.13, 18.84], [-1.82, 6.0, 18.84], [0.0, 5.93, 19.79], [-2.57, 7.41, 20.24], [-6.1, 1.42, 21.19], [-0.85, 4.57, 21.19], [-0.75, 7.34, 21.19], [-2.57, 4.45, 22.01], [-0.0, 5.93, 22.65], [-4.38, -1.29, 23.52], [-1.82, 5.75, 23.52], [-6.64, 0.0, 23.5], [-2.57, -1.48, 24.5], [-2.58, 4.45, 24.99], [-0.94, 7.51, 25.86], [-3.47, -0.1, 25.86], [-3.29, 5.96, 25.85], [-0.03, 5.92, 26.25], [-1.96, 4.02, 49.13], [-2.33, 5.93, 47.77], [-0.5, 5.29, 46.42], [-2.33, 5.93, 43.28], [-0.5, 5.29, 41.92], [-1.96, 4.02, 40.57], [-0.5, 5.29, 37.42], [-1.96, 4.02, 36.07], [-0.13, 3.38, 34.72], [-1.96, 4.02, 31.58], [-2.35, 5.94, 30.24], [-0.48, 5.3, 28.89], [-6.37, 0.21, 49.13], [-6.73, 2.11, 47.77], [-4.9, 1.48, 46.42], [-6.73, 2.11, 43.28], [-4.9, 1.48, 41.92], [-6.37, 0.21, 40.57], [-4.9, 1.48, 37.42], [-6.37, 0.21, 36.07], [-4.53, -0.43, 34.72], [-6.37, 0.2, 31.59], [-6.72, 2.12, 30.26], [-4.89, 1.48, 28.9], [-7.47, -2.97, 49.13], [-0.13, 3.38, 47.77], [-6.0, -1.7, 46.42], [-0.13, 3.38, 43.28], [-6.0, -1.7, 41.92], [-7.47, -2.97, 40.57], [-6.0, -1.7, 37.42], [-7.47, -2.97, 36.07], [-5.63, 5.29, 34.72], [-7.48, -2.97, 31.6], [-0.12, 3.38, 30.24], [-5.99, -1.71, 28.9], [-3.07, 0.84, 49.13], [-3.43, 2.75, 47.77], [-1.6, 2.11, 46.42], [-3.43, 2.75, 43.28], [-1.6, 2.11, 41.92], [-3.07, 0.84, 40.57], [-1.6, 2.11, 37.42], [-3.07, 0.84, 36.07], [-1.23, 0.21, 34.72], [-3.06, 0.84, 31.61], [-3.44, 2.75, 30.25], [-1.62, 2.11, 28.88], [-4.17, -2.33, 49.13], [-4.53, -0.43, 47.77], [-2.7, -1.06, 46.42], [-4.53, -0.43, 43.28], [-2.7, -1.06, 41.92], [-4.17, -2.33, 40.57], [-2.7, -1.06, 37.42], [-4.17, -2.33, 36.07], [-2.33, 5.93, 34.72], [-4.16, -2.33, 31.61], [-4.52, -0.43, 30.24], [-2.7, -1.07, 28.88], [-5.27, 3.38, 49.13], [-5.63, 5.29, 47.77], [-3.8, 4.66, 46.42], [-5.63, 5.29, 43.28], [-3.8, 4.66, 41.92], [-5.27, 3.38, 40.57], [-3.8, 4.66, 37.42], [-5.27, 3.38, 36.07], [-3.43, 2.75, 34.72], [-5.26, 3.38, 31.62], [-5.63, 5.28, 30.27], [-3.81, 4.66, 28.9], [-0.86, 7.2, 49.13], [-1.23, 0.21, 47.77], [-7.1, 4.02, 46.42], [-1.23, 0.21, 43.28], [-7.1, 4.02, 41.92], [-0.86, 7.2, 40.57], [-7.1, 4.02, 37.42], [-0.86, 7.2, 36.07], [-6.73, 2.11, 34.72], [-0.87, 7.19, 31.61], [-1.24, 0.19, 30.24], [-7.1, 4.02, 28.91]], "largest_force_eV_per_A": 0.053}, "run_times": ["structure search with the learned potential PET-MAD and D3 (219 atoms): 236 s on 16 vCPUs (Intel Xeon).", "r²SCAN+rVV10 potentials and edges of a bulk crystal in our DFT code, 2 runs (6 to 30 atoms): 8 s each on 16 vCPUs (AMD EPYC).", "HSE06 band edges of a bulk crystal in our DFT code (30 atoms): 26 s on 60 vCPUs (AMD EPYC).", "HSE06 band edges of a bulk crystal in our DFT code (6 atoms): 24 s on 16 vCPUs (Intel Xeon).", "r²SCAN+rVV10 relaxation of a slab in our DFT code, 3 runs (84 to 219 atoms): 105 to 1,487 s each on 16 vCPUs (Intel Xeon).", "r²SCAN+rVV10 single point of a slab in our DFT code (219 atoms): 582 s on 60 vCPUs (Intel Xeon).", "r²SCAN+rVV10 single point of a slab in our DFT code, 2 runs (84 to 135 atoms): 198 to 273 s each on 16 vCPUs (Intel Xeon)."]}